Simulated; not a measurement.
{"series": "Wet etching by ClO⁻, as an oxidant, with 3 further water molecules: Si–SiH₃, with F or SiH₃ on the centre", "what_changes": "the number of SiH₃ groups on the centre", "about": "These values are gathered from the members' own records, and the series may have further members that aren't given here. A pair of members is compared in the methods that have both. The methods disagree on it if two put it in opposite orders, each by more than any stated margin, and it's otherwise too close to tell if one is within that margin. Signs are counted likewise. A percentage is null where the mean size is within the margin. Agreement between methods doesn't show that they're right.", "quantities": [{"quantity": "the free-energy barrier at 25 °C, in kJ/mol, as the largest rise from the separate reactants, their complex or an intermediate", "methods_and_checks": ["Each cluster is a free molecule, whose name gives the bond that breaks after a dash, or as atoms 1 and 2 of its SMILES, and one step's rate isn't a film's etch rate. The functionals' values are def2-TZVPD single points by PySCF 2.15.1, in SMD water unless another continuum is named, on B3LYP-D4's structures, which a learned potential proposed, and with B3LYP-D4's vibrations. Any CCSD(T) is Psi4 1.11's DLPNO, with MP2's correction to the basis limit and ωB97M-V's solvation. The separate reactants are the cluster alone, and the etchant with its waters, each at 1 mol/L but for water, which is pure. Every method's barrier is along the path whose top is the lowest found by ωB97M-V, though it may start from a minimum beside that path, and every method's highest free energy is on that same path, which needn't be the lowest by the other methods. These calculations missed their check against measurements. ωB97M-V's barriers are 13 kJ/mol (17%) off on average for molecules in water, and order 49 of 53 clearly different pairs rightly, but its differences are about as far off as the measured ones are large. Against films' etch rates it's 27 kJ/mol (30%) off for Si, Ge and their compounds, and 44 (54%) too low for metals' oxides. It orders only 24 of 35 clear pairs of films rightly, and wrongly makes nitride faster than silica in dilute HF, and Ge slower than Si in H₂O₂.", "The products' complex is the lowest oxidised form that was found, which may lie further steps beyond the last saddle.", "The search sought only the transfer of the oxidant's O, and not of its Cl, which may be much faster."], "members": [{"member": "SiF₃–SiH₃", "note": "Oxidation in several steps. Its record lists a doubt.", "ωB97M-V": 60.2, "PBE0-D3(BJ)": 57.3, "LC-ωPBE-D3(BJ)": 64.6, "CCSD(T)": 68.7, "ωB97M-V in C-PCM": 61.3}, {"member": "Si(SiH₃)F₂–SiH₃", "note": "Oxidation in several steps. Its record lists a doubt.", "ωB97M-V": 44.1, "PBE0-D3(BJ)": 41.0, "r²SCAN-D4": 40.9, "CCSD(T)": 41.0, "ωB97M-V in C-PCM": 45.2}, {"member": "Si(SiH₃)₂F–SiH₃", "note": "Oxidation in several steps. Its record lists a doubt.", "ωB97M-V": 33.6, "PBE0-D3(BJ)": 39.9, "r²SCAN-D4": 35.5, "LC-ωPBE-D3(BJ)": 57.5, "CCSD(T)": 42.4, "ωB97M-V in C-PCM": 33.2}, {"member": "Si(SiH₃)₃–SiH₃", "note": "Oxidation in several steps.", "ωB97M-V": 53.7, "PBE0-D3(BJ)": 49.7, "r²SCAN-D4": 41.4, "LC-ωPBE-D3(BJ)": 74.1, "ωB97M-V in C-PCM": 52.0}]}, {"quantity": "the path's highest free energy above the separate reactants at 25 °C, in kJ/mol", "methods_and_checks": ["Each cluster is a free molecule, whose name gives the bond that breaks after a dash, or as atoms 1 and 2 of its SMILES, and one step's rate isn't a film's etch rate. The functionals' values are def2-TZVPD single points by PySCF 2.15.1, in SMD water unless another continuum is named, on B3LYP-D4's structures, which a learned potential proposed, and with B3LYP-D4's vibrations. Any CCSD(T) is Psi4 1.11's DLPNO, with MP2's correction to the basis limit and ωB97M-V's solvation. The separate reactants are the cluster alone, and the etchant with its waters, each at 1 mol/L but for water, which is pure. Every method's barrier is along the path whose top is the lowest found by ωB97M-V, though it may start from a minimum beside that path, and every method's highest free energy is on that same path, which needn't be the lowest by the other methods. These calculations missed their check against measurements. ωB97M-V's barriers are 13 kJ/mol (17%) off on average for molecules in water, and order 49 of 53 clearly different pairs rightly, but its differences are about as far off as the measured ones are large. Against films' etch rates it's 27 kJ/mol (30%) off for Si, Ge and their compounds, and 44 (54%) too low for metals' oxides. It orders only 24 of 35 clear pairs of films rightly, and wrongly makes nitride faster than silica in dilute HF, and Ge slower than Si in H₂O₂.", "The products' complex is the lowest oxidised form that was found, which may lie further steps beyond the last saddle.", "The search sought only the transfer of the oxidant's O, and not of its Cl, which may be much faster."], "members": [{"member": "SiF₃–SiH₃", "ωB97M-V": 37.9, "PBE0-D3(BJ)": 44.2, "r²SCAN-D4": 36.5, "LC-ωPBE-D3(BJ)": 44.2, "CCSD(T)": 53.5, "ωB97M-V in C-PCM": 34.3}, {"member": "Si(SiH₃)F₂–SiH₃", "ωB97M-V": 35.7, "PBE0-D3(BJ)": 39.4, "r²SCAN-D4": 35.1, "CCSD(T)": 41.0, "ωB97M-V in C-PCM": 32.2}, {"member": "Si(SiH₃)₂F–SiH₃", "ωB97M-V": 33.6, "PBE0-D3(BJ)": 39.9, "r²SCAN-D4": 35.5, "LC-ωPBE-D3(BJ)": 57.5, "CCSD(T)": 42.4, "ωB97M-V in C-PCM": 31.0}, {"member": "Si(SiH₃)₃–SiH₃", "ωB97M-V": 53.7, "PBE0-D3(BJ)": 49.7, "r²SCAN-D4": 41.4, "LC-ωPBE-D3(BJ)": 74.1, "ωB97M-V in C-PCM": 52.0}]}]}